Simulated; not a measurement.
{"material": "I4/mcm TiSb₂(112) on Pna2₁ MgSiN₂(010)", "family": "metals on semiconductors and insulators", "design": {"substrate": "MgSiN2", "film": "TiSb2", "fit": 1}, "method": "One abrupt interface between two stoichiometric slabs in vacuum, at 0 K, with the film strained to the substrate. Each crystal was relaxed beforehand in r²SCAN+rVV10 in VASP. The learned potential PET-MAD ranked its faces and endings, and with D3 chose the arrangement, and but for a ferromagnet set the film's thinning and inner displacements and each slab's far face, which DFT holds as they are. r²SCAN+rVV10 in our DFT code (PAW, 480 eV, dipole correction) relaxed up to 6 Å on each side of the interface, and the same atoms of each slab alone, for up to three pairs of endings. The values are those of the pair with the highest work of separation less what its two cuts cost in the potential. Band edges are those of the unstrained bulk crystals in HSE06, plus any spin–orbit shift from r²SCAN in VASP, lined up by the atoms' potentials in each slab's middle, and followed to the interface along any field there.", "check_against_measurements": {"summary": "The barriers were compared with published measurements on 249 pairs, whatever face was measured and with a pair's two barriers related by its measured gap, and were 0.45 eV off for electrons and 0.53 for holes (root mean square), with the largest misses on wide gaps. Their differences between two substrates under one metal beat predicting none, though for electrons only narrowly without the gaps of over 5 eV, but those between two metals on one substrate didn't: they were 0.44 eV off against 0.38, though 70% of those measured at 0.2 eV or more had the right sign. The works were compared with those of 62 pairs, mostly from liquid drops on ceramics or glass and then raised by 28% (the median by which the solid metals' calculated surface energies exceed their liquids' measured surface tensions), and were 0.76 J/m² too high on average, most of all on nitrides, SiC and diamond, and their differences were worse than predicting none (1.04 against 0.54 J/m²). The dipole is unchecked. Where two metals' barriers were calculated to differ by 0.65 eV or more, the measured difference was typically a third of that, so a ranking of metals is the calculation's, and may not hold in real contacts. The 25 electron barriers that were calculated at 0.6 eV or less, with 1.5 eV or more for holes, were 0.5 eV too low on average. About a fifth of the library was added after this comparison: most of its magnets, ordered alloys and semimetals, every crystal of over 24 atoms, and those with Pr, Nd or a noble gas. Eleven electron barriers with those metals, seven of them Cr's, were then 0.77 eV off, or 0.43 without Cr on BN, which was 2.2 eV too low. Three more were stopped unfinished.", "properties": {"electron barrier": {"bar": "missed, with an error in a change of substrate of 0.63 eV, against a bar of 0.40 and 1.31 for predicting no change", "least_change_taken_as_resolved": "0.65 eV"}, "hole barrier": {"bar": "missed, with an error in a change of substrate of 0.80 eV, against a bar of 0.40 and 1.71 for predicting no change", "least_change_taken_as_resolved": "0.8 eV"}}, "failed": {"a barrier's change between two metals on one substrate": "an error of 0.44 eV, against a bar of 0.40 and 0.38 for predicting no change", "work of separation": "an error in a change of 1.04 J/m², against a bar of 0.45 and 0.54 for predicting no change"}}, "known_limit": "Against measurements of liquid metals on crystals with a gap, this method's works of separation did worse than predicting no change. They are those of ideal, clean faces, and can be many times the measured ones, above all on diamond, SiC and nitrides. Where a line on other endings gives only their values, their warnings weren't printed. Such an ending may have a field, charge in its bands, next to no gap or rearranged atoms, as about half of those in a test of junctions did.", "warnings": ["Nothing tests whether the two crystals would react, or whether this interface could be grown. Other faces, endings or oxygen contents can give very different values."], "caution": "Some of these results are doubtful; see the notes after them.", "substrate": {"formula": "MgSiN2", "space_group": "Pna2_1", "lattice_lengths_A": [5.261, 6.445, 4.974], "face": "(010)", "cells_in_the_ending": 1, "outer_planes_before_relaxing": "MgSiN, N at 0.4 Å, MgSiN at 1.7 Å, N at 2.0 Å", "hse06_gap_eV": 5.59, "spin_orbit_coupling_included": false, "bare_ionisation_energy_eV": 6.52, "bare_electron_affinity_eV": 0.94}, "film": {"formula": "TiSb2", "space_group": "I4/mcm", "lattice_lengths_A": [6.677, 6.677, 5.785], "face": "(112)", "cells_in_the_ending": 1, "outer_planes_before_relaxing": "Sb, Ti₂Sb₂ at 0.7 Å, Sb at 1.5 Å, Sb at 2.5 Å", "bare_work_function_eV": 4.52}, "fit": "2 cells of TiSb₂(112) on 4 of MgSiN₂(010), with [3-1-1] along [100], in 104.7 Å² and 252 atoms; the film is strained by +4.2% and −3.9% in the plane and +0.2% along its normal", "values": {"electron_barrier_eV": 2.81, "hole_barrier_eV": 2.78, "work_of_separation_J_per_m2": 0.97, "shortest_distance_across_A": 1.91, "interface_dipole_eV": 0.78}, "standard_errors": {"work_of_separation_J_per_m2": 0.07, "electron_barrier_eV": 0.03, "hole_barrier_eV": 0.03, "interface_dipole_eV": 0.19, "shortest_distance_across_A": 0.03}, "definitions": {"electron_barrier_eV": "The substrate's conduction edge less the Fermi level.", "hole_barrier_eV": "The Fermi level less the substrate's valence edge.", "work_of_separation_J_per_m2": "The energy to part the interface into two relaxed slabs, with the film still strained.", "shortest_distance_across_A": "The shortest distance between an atom of the substrate and one of the film.", "interface_dipole_eV": "How far joining raises the film's levels against the substrate's, from where a common vacuum level puts them.", "standard_errors": "Rough allowances for tied endings, a field in a slab or charge in r²SCAN's bands. They aren't statistical, and leave out the method's own error."}, "search": ["the learned potential PET-MAD, with D3's dispersion, relaxed 120 placings of 6 pairs of endings, and has a work of separation of 1.17 J/m² for this one", "MgSiN₂ ends, before relaxing and in one cell of its face, in MgSiN, N at 0.4 Å, MgSiN at 1.7 Å, N at 2.0 Å", "TiSb₂ ends, before relaxing and in one cell of its face, in Sb, Ti₂Sb₂ at 0.7 Å, Sb at 1.5 Å, Sb at 2.5 Å"], "other_endings": ["in the same DFT with TiSb₂ ending in TiSb, Sb at 0.7 Å, Sb at 1.7 Å, Ti₂Sb₂ at 2.5 Å, which ranks 0.02 J/m² behind: electron barrier 2.87 eV, hole barrier 2.72 eV, dipole +0.40 eV and work of separation 0.96 J/m²", "in the same DFT with MgSiN₂ ending in another arrangement of the same planes, which ranks 0.03 J/m² behind: electron barrier 2.85 eV, hole barrier 2.74 eV, dipole +0.76 eV and work of separation 1.12 J/m²", "another pair of endings ties with the first, in this ranking or in the potential's alone, so its values could have come first"], "bonding": "shortest distance across 1.91 Å (Ti–N, the film's atom first); contacts within 1.17 times their covalent radii and 0.7 Å of both atoms' shortest: Ti–N 2.9 per nm² at 1.91–2.47 Å, Sb–N 1.9 per nm² at 2.18–2.33 Å, Sb–Si 2.9 per nm² at 2.57–2.73 Å, Sb–Mg 2.9 per nm² at 2.74–3.08 Å, Ti–Si 1.0 per nm² at 3.05 Å, Ti–Mg 1.0 per nm² at 3.15 Å", "structure": {"cell_A": [[0.0, 10.522, 0.0], [-9.948, -5.261, 0.0], [0.0, 0.0, 44.8]], "symbols": "N Si Mg N N Mg Si N N Si Mg N N Mg Si N N Si Mg N N Mg Si N N Si Mg N N Mg Si N N Si Mg N N Mg Si N N Si Mg N N Mg Si N N Si Mg N N Mg Si N N Si Mg N N Mg Si N N Si Mg N N Mg Si N N Si Mg N N Mg Si N N Si Mg N N Mg Si N N Si Mg N N Mg Si N N Si Mg N N Mg Si N N Si Mg N N Mg Si N N Si Mg N N Mg Si N N Si Mg N N Mg Si N N Si Mg N N Mg Si N N Si Mg N N Mg Si N N Si Mg N N Mg Si N N Si Mg N N Mg Si N N Si Mg N N Mg Si N N Si Mg N N Mg Si N N Si Mg N N Mg Si N N Si Mg N N Mg Si N Sb Ti Ti Sb Sb Sb Sb Ti Ti Sb Sb Sb Sb Ti Ti Sb Sb Sb Sb Ti Ti Sb Sb Sb Sb Ti Ti Sb Sb Sb Sb Ti Ti Sb Sb Sb Sb Ti Ti Sb Sb Sb Sb Ti Ti Sb Sb Sb Sb Ti Ti Sb Sb Sb Sb Ti Ti Sb Sb Sb", "substrate_atoms": 192, "positions_from_the_learned_potential_A": [[-2.08, 2.1, 6.81], [-2.63, 0.65, 7.3], [-0.06, 2.17, 6.97], [-4.25, 0.27, 7.21], [-1.77, 4.99, 8.43], [-2.5, 3.12, 8.54], [-0.04, 4.89, 8.61], [-4.6, 3.2, 8.79], [-4.59, 0.57, 10.03], [-0.07, 2.27, 10.2], [-2.48, 0.45, 10.27], [-1.79, 2.39, 10.4], [-4.28, 2.89, 11.63], [-0.0, 4.82, 11.81], [-2.55, 3.0, 11.83], [-2.1, 4.69, 12.02], [-2.1, 2.06, 13.24], [-2.55, 0.37, 13.43], [-0.0, 2.19, 13.45], [-4.28, 0.26, 13.62], [-1.79, 5.0, 14.86], [-2.49, 3.07, 15.03], [-0.06, 4.89, 15.05], [-4.59, 3.2, 15.24], [-4.59, 0.57, 16.46], [-0.06, 2.26, 16.65], [-2.49, 0.44, 16.67], [-1.79, 2.37, 16.85], [-4.28, 2.89, 18.08], [-0.0, 4.82, 18.25], [-2.55, 3.0, 18.27], [-2.1, 4.69, 18.46], [-2.1, 2.06, 19.68], [-2.55, 0.37, 19.87], [-0.01, 2.18, 19.86], [-4.28, 0.23, 20.07], [-1.8, 5.04, 21.31], [-2.5, 3.11, 21.4], [-0.07, 4.9, 21.47], [-4.61, 3.21, 21.63], [-4.62, 0.57, 22.87], [-0.03, 2.26, 23.02], [-2.56, 0.46, 23.02], [-1.76, 2.3, 23.14], [-4.23, 2.86, 24.39], [-0.1, 4.84, 24.63], [-2.56, 3.01, 24.45], [-2.17, 4.64, 24.76], [-2.08, 7.36, 6.81], [-2.63, 5.91, 7.3], [-0.06, 7.43, 6.97], [-4.25, 5.53, 7.21], [-1.77, -0.27, 8.43], [-2.5, 8.38, 8.54], [-0.04, 10.15, 8.61], [-4.6, -2.06, 8.79], [-4.59, 5.84, 10.03], [-0.07, 7.53, 10.2], [-2.48, 5.71, 10.27], [-1.79, 7.65, 10.4], [-4.28, 8.15, 11.63], [-0.0, 10.08, 11.81], [-2.55, 8.26, 11.83], [-2.1, -0.57, 12.02], [-2.1, 7.32, 13.24], [-2.55, 5.63, 13.43], [-0.0, 7.45, 13.45], [-4.28, 5.52, 13.62], [-1.79, -0.26, 14.86], [-2.49, 8.33, 15.03], [-0.06, 10.15, 15.05], [-4.59, -2.06, 15.24], [-4.59, 5.83, 16.46], [-0.06, 7.52, 16.65], [-2.49, 5.7, 16.67], [-1.79, 7.63, 16.85], [-4.28, 8.15, 18.08], [-0.0, 10.08, 18.25], [-2.55, 8.26, 18.27], [-2.1, -0.57, 18.46], [-2.1, 7.32, 19.68], [-2.56, 5.64, 19.87], [-0.01, 7.45, 19.87], [-4.28, 5.54, 20.09], [-1.77, -0.26, 21.29], [-2.47, 8.35, 21.46], [-0.05, 10.16, 21.48], [-4.56, -2.06, 21.77], [-4.6, 5.84, 22.97], [-0.05, 7.55, 23.09], [-2.49, 5.79, 23.12], [-1.79, 7.74, 23.37], [-4.27, 8.15, 24.7], [-0.08, 10.12, 24.65], [-2.56, 8.42, 24.75], [-2.34, -0.36, 24.93], [-7.05, -3.16, 6.81], [-7.6, 5.91, 7.3], [-5.03, 7.43, 6.97], [-9.23, 5.53, 7.21], [-6.75, -0.27, 8.43], [-7.47, -2.15, 8.54], [-5.02, -0.38, 8.61], [-9.57, -2.06, 8.79], [-9.57, -4.69, 10.03], [-5.04, 7.53, 10.2], [-7.46, 5.71, 10.27], [-6.77, -2.88, 10.4], [-9.25, -2.37, 11.63], [-4.98, -0.44, 11.81], [-7.53, -2.26, 11.83], [-7.08, -0.57, 12.02], [-7.08, -3.2, 13.24], [-7.53, 5.63, 13.43], [-4.98, 7.45, 13.45], [-9.25, 5.52, 13.62], [-6.77, -0.26, 14.86], [-7.46, -2.19, 15.03], [-5.04, -0.37, 15.05], [-9.57, -2.06, 15.24], [-9.57, -4.69, 16.46], [-5.04, 7.52, 16.65], [-7.46, 5.7, 16.67], [-6.77, -2.89, 16.85], [-9.25, -2.37, 18.08], [-4.98, -0.44, 18.25], [-7.53, -2.26, 18.27], [-7.08, -0.57, 18.46], [-7.08, -3.2, 19.68], [-7.52, 5.63, 19.88], [-4.97, 7.46, 19.91], [-9.24, 5.52, 20.06], [-6.78, -0.28, 21.3], [-7.47, -2.21, 21.46], [-5.06, -0.39, 21.49], [-9.56, -2.05, 21.61], [-9.51, -4.69, 22.9], [-5.02, 7.53, 23.19], [-7.38, 5.7, 23.21], [-6.75, -2.88, 23.31], [-9.28, -2.27, 24.38], [-4.95, -0.36, 24.69], [-7.62, -2.18, 24.62], [-7.1, -0.56, 24.94], [-7.05, 2.1, 6.81], [-7.6, 0.65, 7.3], [-5.03, 2.17, 6.97], [-9.23, 0.27, 7.21], [-6.75, 4.99, 8.43], [-7.47, 3.12, 8.54], [-5.02, 4.89, 8.61], [-9.57, 3.2, 8.79], [-9.57, 0.57, 10.03], [-5.04, 2.27, 10.2], [-7.46, 0.45, 10.27], [-6.77, 2.39, 10.4], [-9.25, 2.89, 11.63], [-4.98, 4.82, 11.81], [-7.53, 3.0, 11.83], [-7.08, 4.69, 12.02], [-7.08, 2.06, 13.24], [-7.53, 0.37, 13.43], [-4.98, 2.19, 13.45], [-9.25, 0.26, 13.62], [-6.77, 5.0, 14.86], [-7.46, 3.07, 15.03], [-5.04, 4.89, 15.05], [-9.57, 3.2, 15.24], [-9.57, 0.57, 16.46], [-5.04, 2.26, 16.65], [-7.46, 0.44, 16.67], [-6.77, 2.37, 16.85], [-9.25, 2.89, 18.08], [-4.98, 4.82, 18.25], [-7.53, 3.0, 18.27], [-7.08, 4.69, 18.46], [-7.08, 2.06, 19.68], [-7.53, 0.37, 19.87], [-4.98, 2.17, 19.87], [-9.25, 0.28, 20.06], [-6.77, 5.02, 21.33], [-7.48, 3.08, 21.43], [-5.04, 4.91, 21.51], [-9.59, 3.2, 21.66], [-9.6, 0.6, 22.89], [-5.03, 2.25, 23.03], [-7.5, 0.41, 23.14], [-6.75, 2.32, 23.24], [-9.19, 2.98, 24.43], [-4.73, 4.8, 24.82], [-7.54, 3.1, 24.5], [-6.9, 4.57, 25.04], [-4.15, 5.49, 37.99], [-6.22, 3.94, 37.03], [-3.68, 7.98, 37.02], [-4.07, 1.91, 37.27], [-5.66, -0.54, 37.32], [-1.43, 4.14, 36.61], [-7.46, 2.0, 35.42], [-0.15, 5.99, 34.7], [-2.56, 2.06, 34.66], [-3.08, 6.54, 34.66], [-4.57, 4.11, 34.72], [-5.26, 0.82, 33.96], [-1.36, 3.98, 32.97], [-4.03, 2.74, 32.23], [-1.52, 6.67, 32.2], [-6.98, 3.28, 32.19], [-8.51, 0.87, 32.23], [-4.18, 5.43, 31.44], [-5.28, 0.72, 30.39], [-2.98, 7.34, 29.63], [-5.41, 3.43, 29.65], [-0.96, 5.26, 29.84], [-2.48, 2.81, 29.8], [-8.06, 2.24, 28.87], [-4.24, 5.31, 27.74], [-6.93, 4.24, 27.02], [-4.42, 8.06, 27.1], [-5.09, 2.04, 26.99], [-6.54, -0.43, 27.1], [-1.79, 3.94, 26.84], [-9.13, -2.41, 37.99], [-1.25, 1.31, 37.03], [-8.65, 0.09, 37.02], [-9.05, 4.54, 37.27], [-0.69, 7.35, 37.32], [-6.41, 6.77, 36.61], [-2.49, -0.63, 35.42], [-5.12, -1.9, 34.7], [-7.54, 4.69, 34.66], [-8.05, -1.35, 34.66], [-9.55, -3.78, 34.72], [-0.28, 8.71, 33.96], [-6.34, 6.61, 32.97], [-9.0, 5.37, 32.23], [-6.5, -1.22, 32.2], [-2.01, 0.65, 32.19], [-3.54, -1.76, 32.23], [-9.15, -2.47, 31.51], [-0.27, 8.58, 30.48], [-7.92, -0.47, 29.86], [-0.52, 0.76, 29.73], [-5.89, -2.58, 29.7], [-7.37, 5.48, 29.82], [-3.17, -0.47, 28.8], [-9.09, -2.53, 28.29], [-2.33, 0.87, 26.42], [-9.35, 0.13, 27.59], [-9.86, 4.77, 27.36], [-1.39, 7.54, 27.03], [-7.0, -3.56, 26.71]], "relaxed_positions_A": [[-2.08, 2.1, 6.81], [-2.63, 0.65, 7.3], [-0.06, 2.17, 6.97], [-4.25, 0.27, 7.21], [-1.77, 4.99, 8.43], [-2.5, 3.12, 8.54], [-0.04, 4.89, 8.61], [-4.6, 3.2, 8.79], [-4.59, 0.57, 10.03], [-0.07, 2.27, 10.2], [-2.48, 0.45, 10.27], [-1.79, 2.39, 10.4], [-4.28, 2.89, 11.63], [-0.0, 4.82, 11.81], [-2.55, 3.0, 11.83], [-2.1, 4.69, 12.02], [-2.1, 2.06, 13.24], [-2.55, 0.37, 13.43], [-0.0, 2.19, 13.45], [-4.28, 0.26, 13.62], [-1.79, 5.0, 14.86], [-2.49, 3.07, 15.03], [-0.06, 4.89, 15.05], [-4.59, 3.2, 15.24], [-4.59, 0.57, 16.46], [-0.06, 2.26, 16.65], [-2.49, 0.44, 16.67], [-1.79, 2.37, 16.85], [-4.28, 2.89, 18.08], [-0.0, 4.82, 18.25], [-2.55, 3.0, 18.27], [-2.1, 4.69, 18.46], [-2.1, 2.06, 19.68], [-2.55, 0.36, 19.88], [-0.0, 2.18, 19.88], [-4.28, 0.23, 20.07], [-1.8, 5.04, 21.31], [-2.51, 3.11, 21.43], [-0.06, 4.89, 21.48], [-4.61, 3.2, 21.64], [-4.61, 0.55, 22.88], [-0.03, 2.24, 23.03], [-2.54, 0.44, 23.04], [-1.75, 2.29, 23.13], [-4.21, 2.86, 24.39], [-0.03, 4.8, 24.66], [-2.53, 2.93, 24.51], [-2.11, 4.58, 24.79], [-2.08, 7.36, 6.81], [-2.63, 5.91, 7.3], [-0.06, 7.43, 6.97], [-4.25, 5.53, 7.21], [-1.77, -0.27, 8.43], [-2.5, 8.38, 8.54], [-0.04, 10.15, 8.61], [-4.6, -2.06, 8.79], [-4.59, 5.84, 10.03], [-0.07, 7.53, 10.2], [-2.48, 5.71, 10.27], [-1.79, 7.65, 10.4], [-4.28, 8.15, 11.63], [-0.0, 10.08, 11.81], [-2.55, 8.26, 11.83], [-2.1, -0.57, 12.02], [-2.1, 7.32, 13.24], [-2.55, 5.63, 13.43], [-0.0, 7.45, 13.45], [-4.28, 5.52, 13.62], [-1.79, -0.26, 14.86], [-2.49, 8.33, 15.03], [-0.06, 10.15, 15.05], [-4.59, -2.06, 15.24], [-4.59, 5.83, 16.46], [-0.06, 7.52, 16.65], [-2.49, 5.7, 16.67], [-1.79, 7.63, 16.85], [-4.28, 8.15, 18.08], [-0.0, 10.08, 18.25], [-2.55, 8.26, 18.27], [-2.1, -0.57, 18.46], [-2.1, 7.32, 19.68], [-2.55, 5.64, 19.88], [-0.01, 7.45, 19.88], [-4.28, 5.53, 20.09], [-1.77, -0.27, 21.29], [-2.46, 8.32, 21.5], [-0.05, 10.14, 21.49], [-4.56, -2.07, 21.77], [-4.58, 5.83, 22.97], [-0.04, 7.53, 23.12], [-2.46, 5.75, 23.16], [-1.77, 7.7, 23.4], [-4.27, 8.15, 24.7], [-0.02, 10.11, 24.68], [-2.55, 8.4, 24.78], [-2.3, -0.38, 24.93], [-7.05, -3.16, 6.81], [-7.6, 5.91, 7.3], [-5.03, 7.43, 6.97], [-9.23, 5.53, 7.21], [-6.75, -0.27, 8.43], [-7.47, -2.15, 8.54], [-5.02, -0.38, 8.61], [-9.57, -2.06, 8.79], [-9.57, -4.69, 10.03], [-5.04, 7.53, 10.2], [-7.46, 5.71, 10.27], [-6.77, -2.88, 10.4], [-9.25, -2.37, 11.63], [-4.98, -0.44, 11.81], [-7.53, -2.26, 11.83], [-7.08, -0.57, 12.02], [-7.08, -3.2, 13.24], [-7.53, 5.63, 13.43], [-4.98, 7.45, 13.45], [-9.25, 5.52, 13.62], [-6.77, -0.26, 14.86], [-7.46, -2.19, 15.03], [-5.04, -0.37, 15.05], [-9.57, -2.06, 15.24], [-9.57, -4.69, 16.46], [-5.04, 7.52, 16.65], [-7.46, 5.7, 16.67], [-6.77, -2.89, 16.85], [-9.25, -2.37, 18.08], [-4.98, -0.44, 18.25], [-7.53, -2.26, 18.27], [-7.08, -0.57, 18.46], [-7.08, -3.2, 19.68], [-7.52, 5.63, 19.89], [-4.97, 7.46, 19.92], [-9.24, 5.51, 20.06], [-6.77, -0.28, 21.3], [-7.46, -2.22, 21.49], [-5.05, -0.4, 21.5], [-9.55, -2.05, 21.62], [-9.51, -4.71, 22.9], [-5.01, 7.52, 23.2], [-7.39, 5.69, 23.23], [-6.73, -2.89, 23.32], [-9.26, -2.33, 24.4], [-4.98, -0.37, 24.7], [-7.6, -2.18, 24.63], [-7.11, -0.55, 24.93], [-7.05, 2.1, 6.81], [-7.6, 0.65, 7.3], [-5.03, 2.17, 6.97], [-9.23, 0.27, 7.21], [-6.75, 4.99, 8.43], [-7.47, 3.12, 8.54], [-5.02, 4.89, 8.61], [-9.57, 3.2, 8.79], [-9.57, 0.57, 10.03], [-5.04, 2.27, 10.2], [-7.46, 0.45, 10.27], [-6.77, 2.39, 10.4], [-9.25, 2.89, 11.63], [-4.98, 4.82, 11.81], [-7.53, 3.0, 11.83], [-7.08, 4.69, 12.02], [-7.08, 2.06, 13.24], [-7.53, 0.37, 13.43], [-4.98, 2.19, 13.45], [-9.25, 0.26, 13.62], [-6.77, 5.0, 14.86], [-7.46, 3.07, 15.03], [-5.04, 4.89, 15.05], [-9.57, 3.2, 15.24], [-9.57, 0.57, 16.46], [-5.04, 2.26, 16.65], [-7.46, 0.44, 16.67], [-6.77, 2.37, 16.85], [-9.25, 2.89, 18.08], [-4.98, 4.82, 18.25], [-7.53, 3.0, 18.27], [-7.08, 4.69, 18.46], [-7.08, 2.06, 19.68], [-7.53, 0.36, 19.88], [-4.98, 2.17, 19.88], [-9.26, 0.27, 20.06], [-6.77, 5.02, 21.34], [-7.47, 3.08, 21.46], [-5.03, 4.9, 21.52], [-9.59, 3.18, 21.67], [-9.59, 0.58, 22.9], [-5.02, 2.24, 23.04], [-7.49, 0.43, 23.15], [-6.74, 2.32, 23.26], [-9.17, 2.96, 24.45], [-4.75, 4.78, 24.83], [-7.5, 3.05, 24.59], [-6.92, 4.6, 25.03], [-4.26, 5.61, 38.06], [-6.33, 4.07, 37.1], [-3.79, 8.11, 37.09], [-4.18, 2.03, 37.34], [-5.77, -0.42, 37.38], [-1.54, 4.27, 36.67], [-7.57, 2.12, 35.49], [-0.26, 6.12, 34.77], [-2.67, 2.19, 34.73], [-3.19, 6.67, 34.73], [-4.68, 4.23, 34.79], [-5.37, 0.94, 34.03], [-1.47, 4.1, 33.03], [-4.14, 2.86, 32.29], [-1.63, 6.8, 32.27], [-7.09, 3.4, 32.26], [-8.62, 0.99, 32.3], [-4.27, 5.56, 31.51], [-5.33, 0.83, 30.48], [-3.04, 7.44, 29.71], [-5.47, 3.53, 29.72], [-1.02, 5.36, 29.9], [-2.57, 2.9, 29.89], [-8.09, 2.36, 28.93], [-4.31, 5.41, 27.81], [-6.95, 4.31, 27.0], [-4.44, 8.17, 27.17], [-5.12, 2.14, 27.05], [-6.52, -0.36, 27.18], [-1.82, 4.07, 26.89], [-9.24, -2.28, 38.06], [-1.36, 1.44, 37.1], [-8.76, 0.22, 37.09], [-9.16, 4.66, 37.34], [-0.8, 7.47, 37.38], [-6.52, 6.9, 36.67], [-2.6, -0.51, 35.49], [-5.23, -1.77, 34.77], [-7.64, 4.82, 34.73], [-8.16, -1.23, 34.73], [-9.66, -3.66, 34.79], [-0.39, 8.84, 34.03], [-6.44, 6.74, 33.03], [-9.11, 5.49, 32.29], [-6.6, -1.1, 32.27], [-2.12, 0.77, 32.26], [-3.65, -1.64, 32.3], [-9.23, -2.34, 31.6], [-0.35, 8.7, 30.53], [-7.95, -0.38, 29.92], [-0.57, 0.89, 29.78], [-5.94, -2.46, 29.78], [-7.44, 5.59, 29.94], [-3.2, -0.37, 28.86], [-9.12, -2.42, 28.34], [-2.31, 0.85, 26.39], [-9.37, 0.24, 27.67], [-9.87, 4.9, 27.43], [-1.43, 7.61, 27.12], [-7.0, -3.46, 26.78]], "largest_force_eV_per_A": 0.072}, "notes_on_the_results": {"warnings": ["The interface has rearranged, moving an atom of Ti in TiSb₂ by 1.3 Å. The work includes that, and another search could end elsewhere."]}, "run_times": ["structure search with the learned potential PET-MAD and D3 (252 atoms): 1,526 s on 16 vCPUs (AMD EPYC).", "r²SCAN+rVV10 potentials and edges of a bulk crystal in our DFT code (16 atoms): 6 s on 16 vCPUs (AMD EPYC).", "HSE06 band edges of a bulk crystal in our DFT code (16 atoms): 16 s on 16 vCPUs (AMD EPYC).", "r²SCAN+rVV10 relaxation of a slab in our DFT code, 7 runs (60 to 252 atoms): 92 to 2,213 s each on 16 vCPUs (AMD EPYC, Intel Xeon).", "r²SCAN+rVV10 single point of a slab in our DFT code, 3 runs (252 atoms): 308 to 545 s each on 60 vCPUs (AMD EPYC, Intel Xeon).", "r²SCAN+rVV10 single point of a slab in our DFT code, 4 runs (60 to 192 atoms): 39 to 248 s each on 16 vCPUs (AMD EPYC, Intel Xeon)."]}